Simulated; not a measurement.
{"material": "CaCo2Si2", "structure_type": "space group I4/mmm", "space_group": "I4/mmm (139)", "method": "Plane-wave PAW DFT, on a perfect, fully ordered crystal. r²SCAN, PBEsol and RPBE each relaxed it at 0 K within its space group, and searched its primitive cell for a lower electronic or magnetic state. Each keeps its own lattice. The main method is r²SCAN, whose lattice and moments any further method takes, with no such search. Spin–orbit coupling is left out unless it's named. The values are thermal means at 295 K over the interpolated bands' Fermi surface, of both spins. ρλ is the resistivity times the mean free path if every state has the same path, and at equal specularity and reflection a lower one usually means that walls and grain boundaries cost less. Its mean is that of the mean conductivity. The ballistic conductance is per area of the named plane. Sheets are counted in the double-zone scheme where the space group sticks bands together. A separate HSE06 run did search for a lower state, and the doubts give its result. These values have no lab check of their own.", "conventional_cell_by_method": {"r²SCAN": {"a_A": 3.8656, "c_A": 9.8806}, "PBEsol": {"a_A": 3.8451, "c_A": 9.81}, "RPBE": {"a_A": 3.9273, "c_A": 10.0031}}, "primitive_cell_in_r²SCAN": {"vectors_A": [[-1.9328, 1.9328, 4.9403], [1.9328, -1.9328, 4.9403], [1.9328, 1.9328, -4.9403]], "fractional_sites": [["Ca", 0.0, 0.0, 0.0], ["Co", 0.75, 0.25, 0.5], ["Co", 0.25, 0.75, 0.5], ["Si", 0.3663, 0.3663, 0.0], ["Si", 0.6337, 0.6337, 0.0]]}, "doubts": ["Some of these results are doubtful; see the notes after them."], "by_method": {"r²SCAN": {"rho_lambda_1e-16_ohm_m2": {"along a": 18.9, "along c": 12.7, "mean": 16.3}, "ballistic_conductance_1e15_S_m2": {"(001)": 0.542, "(100)": 0.424, "(110)": 0.415, "(101)": 0.448, "(111)": 0.424, "mean over all planes": 0.461}, "area_of_both_spins_per_A2": 18.8, "mean_speed_1e5_m_s": 5.66, "states_per_eV_and_atom": 0.317}, "PBEsol": {"rho_lambda_1e-16_ohm_m2": {"along a": 17.1, "along c": 11.8, "mean": 14.9}, "ballistic_conductance_1e15_S_m2": {"(001)": 0.58, "(100)": 0.465, "(110)": 0.458, "(101)": 0.487, "(111)": 0.466, "mean over all planes": 0.504}, "area_of_both_spins_per_A2": 20.5, "mean_speed_1e5_m_s": 5.08, "states_per_eV_and_atom": 0.386}, "RPBE": {"rho_lambda_1e-16_ohm_m2": {"along a": 17.7, "along c": 12.8, "mean": 15.7}, "ballistic_conductance_1e15_S_m2": {"(001)": 0.538, "(100)": 0.443, "(110)": 0.44, "(101)": 0.464, "(111)": 0.447, "mean over all planes": 0.477}, "area_of_both_spins_per_A2": 19.5, "mean_speed_1e5_m_s": 4.87, "states_per_eV_and_atom": 0.403}, "r²SCAN with spin–orbit coupling": {"rho_lambda_1e-16_ohm_m2": {"along a": 18.9, "along c": 12.8, "mean": 16.3}, "ballistic_conductance_1e15_S_m2": {"(001)": 0.54, "(100)": 0.424, "(110)": 0.415, "(101)": 0.448, "(111)": 0.423, "mean over all planes": 0.46}, "area_of_both_spins_per_A2": 18.8, "mean_speed_1e5_m_s": 5.63, "states_per_eV_and_atom": 0.317}, "LAK": {"rho_lambda_1e-16_ohm_m2": {"along a": 19.1, "along c": 12.7, "mean": 16.3}, "ballistic_conductance_1e15_S_m2": {"(001)": 0.543, "(100)": 0.422, "(110)": 0.41, "(101)": 0.446, "(111)": 0.419, "mean over all planes": 0.459}, "area_of_both_spins_per_A2": 18.7, "mean_speed_1e5_m_s": 5.84, "states_per_eV_and_atom": 0.301}, "TASK": {"rho_lambda_1e-16_ohm_m2": {"along a": 18.0, "along c": 13.0, "mean": 15.9}, "ballistic_conductance_1e15_S_m2": {"(001)": 0.537, "(100)": 0.437, "(110)": 0.43, "(101)": 0.46, "(111)": 0.438, "mean over all planes": 0.47}, "area_of_both_spins_per_A2": 19.2, "mean_speed_1e5_m_s": 5.87, "states_per_eV_and_atom": 0.314}, "HSE06": {"rho_lambda_1e-16_ohm_m2": {"along a": 19.7, "along c": 12.4, "mean": 16.5}, "ballistic_conductance_1e15_S_m2": {"(001)": 0.552, "(100)": 0.408, "(110)": 0.4, "(101)": 0.44, "(111)": 0.411, "mean over all planes": 0.456}, "area_of_both_spins_per_A2": 18.6, "mean_speed_1e5_m_s": 7.71, "states_per_eV_and_atom": 0.227}}, "mean_rho_lambda": {"range_across_methods_as_percent_of_their_mean": 9.8, "over_copper's_in_the_same_functional": {"r²SCAN": 2.47, "PBEsol": 2.28, "RPBE": 2.27, "r²SCAN with spin–orbit coupling": 2.47, "LAK": 2.48, "TASK": 2.43, "HSE06": 2.5}}, "sheets_in_r²SCAN_at_0_K_with_at_least_1_percent_of_the_area": [{"copies": 1, "form": "closed, around holes", "percent_of_the_area": 53.0, "mean_speed_1e5_m_s": 6.45}, {"copies": 1, "form": "open", "percent_of_the_area": 47.0, "mean_speed_1e5_m_s": 4.78}], "percent_of_the_projected_states_within_0.1_eV_of_the_Fermi_level_in_r²SCAN": {"Ca s": 2, "Ca p": 1, "Ca d": 6, "Co s": 2, "Co p": 4, "Co d": 50, "Si s": 4, "Si p": 29, "Si d": 1}, "notes_on_the_results": {"doubts": ["In HSE06 the program warned of a possible lower state, with a gap or unpaired spins, though true metals can get that warning too. A search of the primitive cell found one 32 meV an atom lower, with opposed moments of up to 1.30 µB. All other HSE06 values here are of the higher state. In HSE06 the lower one's mean ρλ is 16.3e-16 Ω m², or 0.99 times the higher one's. Hybrids tend to overstate metals' magnetism, and no finer mesh was tried, so the real crystal may have no such state."]}, "run_times": ["r²SCAN relaxation of the crystal, with a search for lower electronic states, in the DFT code (5 atoms): 440 s on 32 vCPUs (AMD EPYC 9755).", "PBEsol relaxation of the crystal, with a search for lower electronic states, in the DFT code (5 atoms): 114 s on 32 vCPUs (AMD EPYC).", "RPBE relaxation of the crystal, with a search for lower electronic states, in the DFT code (5 atoms): 210 s on 32 vCPUs (AMD EPYC 9755).", "r²SCAN Fermi surface, in the DFT code (5 atoms): 20 s on 16 vCPUs (AMD EPYC).", "PBEsol Fermi surface, in the DFT code (5 atoms): 20 s on 16 vCPUs (AMD EPYC 9755).", "RPBE Fermi surface, in the DFT code (5 atoms): 16 s on 16 vCPUs (Intel Xeon 6975P-C).", "r²SCAN with spin–orbit coupling Fermi surface, in the DFT code (5 atoms): 49 s on 16 vCPUs (AMD EPYC).", "LAK Fermi surface, in the DFT code (5 atoms): 40 s on 16 vCPUs (AMD EPYC 9755).", "TASK Fermi surface, in the DFT code (5 atoms): 23 s on 16 vCPUs (Intel Xeon 6975P-C).", "HSE06 Fermi surface, in the DFT code (5 atoms): 71 s on 16 vCPUs (Intel Xeon 6975P-C).", "HSE06 Fermi surface after a search for lower electronic states, in the DFT code (5 atoms): 425 s on 16 vCPUs (AMD EPYC)."]}